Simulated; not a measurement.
{"film": "amorphous Ga–Zn oxide (Ga:Zn = 1:1)", "defect": "an added O₂ molecule", "series": "O₂ molecules in amorphous Ga–Zn oxide (Ga:Zn = 1:1), from site to site", "method": "Plane-wave PAW DFT in our DFT code, at the one k-point (¼, ¼, ¼) and at the film's own fixed lattice. r²SCAN found the structures, with the middle of a smooth cutoff at 330 eV in the searches and then at 540 eV. HSE06, DD-PBE0 and HISS are single points at those structures, at 510 eV. DD-PBE0 has 1/ε∞ = 0.306 of exact exchange, by the film's calculated ε∞, and HISS is a double range-separated hybrid. An even number of electrons was relaxed without spin, and then tested for a lower magnetic state in r²SCAN, but not in the hybrids. \"HSE06, relaxed\" is no single point, but has each structure converged again in HSE06. At each charge DFT relaxed starting structures about the site. Where a first round of those gave a form of the wanted sort, with an even number of electrons, a learned potential proposed more. The lowest form of that sort was taken, which needn't be the lowest in the cell. Where hops were searched, it then settled, step by step, into any lower minimum that it reaches with its charge kept, either over less than 0.2 eV or, if that minimum is no hop away, by a way no higher than its lowest hop. The film wasn't annealed about it. The two added O stay bonded: as a molecule at 0, a superoxide at −1 and a peroxide at −2. Unlike other even forms, the molecule was relaxed with spin, as a triplet, and has to keep at least 1.4 of its spin of 2 on its own atoms. Two separate added O may lie lower, and so may the charge −4, as two oxide ions. The first starts lay within about 3.5 Å of the chosen O, and were followed wherever they relaxed to. No dispersion correction was added, which would lower a molecule's energy in the film. Its turning and rattling are treated as harmonic vibrations, which is crude in a wide void. A hop moves the defect by over 1.5 Å, or changes which anions are bonded to each other. It keeps its charge all the way, and in r²SCAN has a barrier back of at least 0.15 eV. Ways on which the charge leaves for a band weren't aimed at, and don't count. A hop may only cross the void that it's in, and leaving that can take several times as much, so the lowest doesn't show how mobile it is. It starts beside its cell's widest void, so the barriers to leaving that are probably higher than those between narrower places. Only the triplet's moves to other voids were aimed at, and at most sites only to those in which the molecule has at least 1.6 of its spin. That shuts out narrow voids, and any where it shares its spin with the film's O. A way counts if it keeps 1.4 at every minimum, though it may have less at a saddle. Splitting, or bonding to the film's O as a singlet, may be easier. A hop's barrier is r²SCAN's highest saddle over the start, with no zero-point energy or correction for images. Where it has several, those within 0.1 eV of that one were tested too, and some lower ones, as where its prefactor is large. Its rate adds the waiting time over any of them that lengthens the wait by a quarter or more in some method. An untested one may still be the slowest. A rate is along that one way, and counts no time in any minimum but the start. A hop's end may fall further. A single hop may be undone, so these aren't the activation energies of diffusion. Climbing-image nudged elastic bands (NEBs) ran towards the likeliest neighbouring minima. A saddle was sought at each hump, and any that converged was relaxed down both sides, until saddles, or NEBs with no hump, joined the two ends, or a few rounds had run. The lowest hops found are given, with each sort of end in turn. Rates are from harmonic transition-state theory with quantum modes and no thermal expansion, times Skodje and Truhlar's tunnelling factor for a parabolic barrier. A prefactor is one saddle's rate divided by exp(−barrier/kT), so it includes the zero-point energy, which the barrier leaves out. Every method's rate has r²SCAN's prefactor, in which any other mode within 15 cm⁻¹ of zero counts as 15. The modes are the whole cell's, at the lower cutoff. Structures and charges are r²SCAN's. A way that was still unjoined after a few rounds of NEBs was dropped, unless those put it under every joined hop, in which case more were run. In, Ga and Zn count as bonded to O, F or N within 2.65, 2.35 and 2.5 Å, and to Cl within 0.35 more. Two anions are bonded within 2.1 Å, or 2.3 with Cl. A metal's count of O leaves out an added O₂. Its bond to O is broken or made if it passes that length by 0.15 Å on both sides.", "film's_making": "The film is modelled by 8 cubic, periodic and stoichiometric cells of 162 atoms, with no surface and no hydrogen of their own. A learned potential cooled each from a melt, at 10 K/ps from 1,900 to 700 K, at no pressure. r²SCAN relaxed the cells to zero pressure, though a cube keeps a shear stress of about 1 GPa, and aged them: it put a vacancy (neutral, and +2) or a proton at each O, or a hydride beside each metal atom, relaxed, undid that and relaxed again, and kept any form that was over 0.04 eV lower with no O–O or metal–metal bond. A wider search can still find lower ones. A sputtered or ALD film isn't made so, and its structure may differ.", "known_errors": "At 14 sites of seven such defects in two compositions, r²SCAN's search was repeated with about twice the starts and paths. Two, of F and Cl in an O's place, found lower starts and hadn't ended. Of the others' 14 lowest barriers, eight stayed within 0.05 eV, and six fell, by 3 to 23%, so a lower hop is often missed. Converged again in cells four times as large, in r²SCAN at the lower cutoff, 13 barriers moved by 0.06 eV (root mean square; 4% of their mean), and one of them by about 20%. Another, which moves 26 atoms, didn't converge there. At the same structures, 94 r²SCAN barriers, none of them O₂'s, differed in VASP by 0.05 eV (root mean square; 4% of their mean), and the oxide ion's by 9%. Against the RPA at the same structures, 131 barriers of F, Cl, N₂ and the oxide ion differed by 8% in r²SCAN, 4% in HSE06, 5% in DD-PBE0 and 14% in HISS (root mean squares, over their mean of 1.3 eV). These defects' prefactors weren't tested, and nor was the harmonic approximation.", "lab_check": "We know of no measured barrier or rate that is surely this defect's, so these values are unchecked.", "cell": {"atoms": "Ga36 Zn36 O90", "side_Å": 12.64, "film's_density_g/cm³": 5.17}, "site": "cell 4, site 159, an O that was chosen beside its cell's widest void", "charges": [{"charge": "0", "start": {"it_is": "a triplet O₂ molecule", "bonds": ["O–O at 1.215 Å"], "its_anions": [{"atom": "O", "its_metals_(and_how_many_O_each_has)": "Zn at 2.36 Å (5 O)", "Bader_charge_e": -0.07, "spin": 0.9}, {"atom": "O", "its_metals_(and_how_many_O_each_has)": "none", "Bader_charge_e": -0.06, "spin": 0.9}]}, "other_charges'_lowest_forms,_with_electrons_at_the_conduction_edge": {"−1": {"away_Å": 5.1, "over_this_start,_with_that_move_but_no_barrier_eV": {"r²SCAN": -0.77, "HSE06": -1.08, "DD-PBE0": -1.59, "HISS": -1.49, "HSE06, relaxed": -1.08}}, "−2": {"away_Å": 5.1, "over_this_start,_with_that_move_but_no_barrier_eV": {"r²SCAN": -1.32, "HSE06": -1.9, "DD-PBE0": -2.92, "HISS": -2.74, "HSE06, relaxed": -1.9}}}, "search": "12 relaxations at neighbouring places, 10 NEBs and 5 saddles, some of which may be the same", "hops": [{"hop": "O₂ moves to another place", "its_move_Å": 5.13, "saddles_on_the_way": 2, "film's_change": {"furthest_move": "O by 5.51 Å", "move_over_0.5_Å": "2 O"}, "saddle": {"its_unstable_mode_moves_most": "O", "bonds": ["O–O at 1.217 Å"], "its_anions": [{"atom": "O", "its_metals_(and_how_many_O_each_has)": "none", "Bader_charge_e": -0.11, "spin": 0.84}, {"atom": "O", "its_metals_(and_how_many_O_each_has)": "none", "Bader_charge_e": -0.03, "spin": 0.96}], "atoms_within_3.5_Å_of_the_moving_O_xyz": "O 0.00 0.00 0.00; O -0.56 -0.86 -0.65; Ga -1.48 -0.21 1.93; O -0.22 0.64 -2.51; O -0.86 -1.97 1.55; O 1.91 -1.67 -1.12; O -2.06 1.41 1.25; Zn 0.72 2.11 -1.76; O 0.08 0.02 2.89; O 2.40 -0.74 1.71; Ga 0.88 -1.78 2.36; Zn 1.39 -0.33 -2.85; Zn 0.76 -3.18 -0.28; Ga -2.05 0.71 -2.54; O -3.18 0.32 -1.07; O 0.45 3.39 -0.46; Ga 3.27 -1.23 0.05", "imaginary_wavenumber_cm⁻¹": 45}, "end": {"it_is": "a triplet O₂ molecule", "bonds": ["O–O at 1.214 Å"], "its_anions": [{"atom": "O", "its_metals_(and_how_many_O_each_has)": "none", "Bader_charge_e": -0.06, "spin": 0.91}, {"atom": "O", "its_metals_(and_how_many_O_each_has)": "Zn at 2.35 Å (4 O)", "Bader_charge_e": -0.07, "spin": 0.9}]}, "end_over_the_start_eV": {"r²SCAN": 0.09, "HSE06": 0.08, "DD-PBE0": 0.07, "HISS": 0.08, "HSE06, relaxed": 0.08}, "barrier_eV": {"r²SCAN": 1.11, "HSE06": 1.07, "DD-PBE0": 1.03, "HISS": 0.97, "HSE06, relaxed": 1.07}, "barrier's_range_across_methods": {"eV": 0.14, "percent_of_their_mean": 14}, "zero-point_change_eV": 0.05, "rates": {"100 °C": {"prefactor_THz": 0.86, "log10_of_the_rate_per_second": {"r²SCAN": -3.1, "HSE06": -2.5, "DD-PBE0": -2.0, "HISS": -1.1, "HSE06, relaxed": -2.6}, "range_in_decades": 2.0}, "250 °C": {"prefactor_THz": 1.2, "log10_of_the_rate_per_second": {"r²SCAN": 1.3, "HSE06": 1.8, "DD-PBE0": 2.1, "HISS": 2.7, "HSE06, relaxed": 1.7}, "range_in_decades": 1.4}, "400 °C": {"prefactor_THz": 1.3, "log10_of_the_rate_per_second": {"r²SCAN": 3.8, "HSE06": 4.1, "DD-PBE0": 4.4, "HISS": 4.9, "HSE06, relaxed": 4.1}, "range_in_decades": 1.1}}}], "barriers_of_the_other_hops_that_were_found,_in_r²SCAN_at_the_lower_cutoff_eV": [1.53], "notes": ["In r²SCAN, HSE06, DD-PBE0, HISS and relaxed HSE06, another charge's lowest form lies under the top of every hop that was found, so it may sooner change its charge in a film that has free electrons. Doing so in place may take more."]}], "note_on_the_runs": "A run of rough relaxations has up to four, with the time of all and the steps of the longest.", "run_times": ["rough r²SCAN relaxations of a search, in our DFT code, 3 runs (164 atoms): 577 to 931 s each on 8 vCPUs (AMD EPYC).", "rough r²SCAN bands, with their saddles and descents, in our DFT code, 10 runs (164 atoms): 247 to 10,523 s each on 8 vCPUs (AMD EPYC, AMD EPYC 9755, Intel Xeon).", "r²SCAN saddle search and single point, in our DFT code (164 atoms): 741 s on 16 vCPUs (AMD EPYC 9755).", "single points in HSE06, DD-PBE0, HISS, with the search for lower states, in our DFT code, 2 runs (164 atoms): 215 to 232 s each on one H100.", "HSE06 saddle search and single point, in our DFT code (164 atoms): 104 s on one H100.", "r²SCAN relaxation and single point, in our DFT code (164 atoms): 499 s on 16 vCPUs (AMD EPYC).", "HSE06 relaxation and single point, in our DFT code (164 atoms): 70 s on one H100.", "the whole cell's rough r²SCAN force constants, by finite differences, in our DFT code, 2 runs (164 atoms): 262 to 324 s each on one H100."]}